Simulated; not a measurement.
{"material": "I-43d Cu₁₅Si₄(100) on I4₁/amd Mg₂NF(001)", "family": "metals on semiconductors and insulators", "design": {"substrate": "Mg2NF", "film": "Cu15Si4", "fit": 1}, "method": "One abrupt interface between two stoichiometric slabs in vacuum, at 0 K, with the film strained to the substrate. Indices are on the axes of each space group's standard setting. Each crystal was relaxed beforehand in r²SCAN+rVV10 in VASP. The learned potential PET-MAD ranked its faces and endings, and with D3 chose the arrangement, and but for magnetic metals and some other magnets set the film's thinning and inner displacements and each slab's far face, which DFT holds as they are. r²SCAN+rVV10 in our DFT code (PAW, 480 eV, dipole correction) relaxed up to 6 Å on each side of the interface, and the same atoms of each slab alone, for up to three pairs of endings. The values are those of the pair with the highest work of separation less the cost of its two cuts, which is the potential's less what the bare slabs gain in DFT. Band edges are those of the unstrained bulk crystals in HSE06, plus any spin–orbit shift from r²SCAN in VASP, lined up by the atoms' potentials in each slab's middle, and followed to the interface along any field there.", "check_against_measurements": {"summary": "The barriers were compared with published measurements on 249 pairs, whatever face was measured and with a pair's two barriers related by its measured gap, and were 0.45 eV off for electrons and 0.53 for holes (root mean square), with the largest misses on wide gaps. Their differences between two substrates under one metal beat predicting none, though for electrons only narrowly without the gaps of over 5 eV, but those between two metals on one substrate didn't: they were 0.44 eV off against 0.38, though 70% of those measured at 0.2 eV or more had the right sign. The works were compared with those of 62 pairs, mostly from liquid drops on ceramics or glass and then raised by 28% (the median by which the solid metals' calculated surface energies exceed their liquids' measured surface tensions), and were 0.76 J/m² too high on average, most of all on nitrides, SiC and diamond, and their differences were worse than predicting none (1.04 against 0.54 J/m²). The dipole is unchecked. Where two metals' barriers were calculated to differ by 0.65 eV or more, the measured difference was typically a third of that, so a ranking of metals is the calculation's, and may not hold in real contacts. The 25 electron barriers that were calculated at 0.6 eV or less, with 1.5 eV or more for holes, were 0.5 eV too low on average. About a fifth of the library was added after this comparison: most of its magnets, ordered alloys and semimetals, every crystal of over 24 atoms, and those with Pr, Nd or a noble gas. Eleven electron barriers with those metals, seven of them Cr's, were then 0.77 eV off, or 0.43 without Cr on BN, which was 2.2 eV too low. Three more were stopped unfinished.", "properties": {"electron barrier": {"bar": "missed, with an error in a change of substrate of 0.63 eV, against a bar of 0.40 and 1.31 for predicting no change", "least_change_taken_as_resolved": "0.65 eV"}, "hole barrier": {"bar": "missed, with an error in a change of substrate of 0.80 eV, against a bar of 0.40 and 1.71 for predicting no change", "least_change_taken_as_resolved": "0.8 eV"}}, "failed": {"a barrier's change between two metals on one substrate": "an error of 0.44 eV, against a bar of 0.40 and 0.38 for predicting no change", "work of separation": "an error in a change of 1.04 J/m², against a bar of 0.45 and 0.54 for predicting no change"}}, "known_limit": "Against measurements of liquid metals on crystals with a gap, this method's works of separation did worse than predicting no change. They are those of ideal, clean faces, and can be many times the measured ones, above all on diamond, SiC and nitrides. Our DFT code often warns that a k-mesh, which is shifted off Γ, lacks the crystal's symmetry. For 107 bulk crystals with that warning, the HSE06 gaps were within 0.1 eV of VASP's. Its effect on the slabs is untested.", "warnings": ["Only those faces of Cu₁₅Si₄ that have small cells were tried, so it may have one of lower energy.", "Nothing tests how far the two crystals would react in time, or whether this interface could be grown. Other faces, endings or oxygen contents can give very different values."], "caution": "Some of these results are doubtful; see the notes after them.", "substrate": {"formula": "Mg2NF", "space_group": "I4_1/amd", "lattice_lengths_A": [4.156, 4.156, 9.986], "face": "(001)", "cells_in_the_ending": 1, "outer_planes_before_relaxing": "Mg, NF at 0.4 Å, Mg at 0.7 Å, Mg at 2.5 Å", "on_the_relaxed_bare_face": "each element's outermost atom lies at a depth of 0.0 Å for Mg, 0.1 Å for F and 0.3 Å for N", "hse06_gap_eV": 3.67, "r2scan_rvv10_gap_without_spin_orbit_coupling_eV": 2.93, "spin_orbit_coupling_included": false, "bare_ionisation_energy_eV": 4.92, "bare_electron_affinity_eV": 1.25}, "film": {"formula": "Cu15Si4", "space_group": "I-43d", "lattice_lengths_A": [9.591, 9.591, 9.591], "face": "(100)", "cells_in_the_ending": 1, "outer_planes_before_relaxing": "Cu, Cu₂Si₂ at 0.4 Å, Cu₄ at 1.0 Å, Cu₃ at 1.3 Å (the cut goes through a plane of Cu₂, and leaves it partly filled, with Cu)", "on_the_relaxed_bare_face": "each element's outermost atom lies at a depth of 0.0 Å for Cu and 0.0 Å for Si", "note": "The lattice lengths are the unstrained crystal's, and the bare levels the strained film's.", "bare_work_function_eV": 4.8}, "fit": "1 cell of Cu₁₅Si₄(100) on 5 of Mg₂NF(001), with [010] along [120], in 86.4 Å² and 255 atoms; the film is strained by −3.1% and −3.1% in the plane and +3.6% along its normal", "values": {"electron_barrier_eV": 1.36, "hole_barrier_eV": 2.31, "work_of_separation_J_per_m2": 1.58, "shortest_distance_across_A": 1.84, "interface_dipole_eV": 2.19}, "standard_errors": {"work_of_separation_J_per_m2": 0.01, "electron_barrier_eV": 0.04, "hole_barrier_eV": 0.04, "interface_dipole_eV": 0.05}, "definitions": {"electron_barrier_eV": "The substrate's conduction edge less the Fermi level.", "hole_barrier_eV": "The Fermi level less the substrate's valence edge.", "work_of_separation_J_per_m2": "The energy to part the interface into two relaxed slabs, with the film still strained.", "shortest_distance_across_A": "The shortest distance between an atom of the substrate and one of the film.", "interface_dipole_eV": "How far joining raises the film's levels against the substrate's, from where a common vacuum level puts them.", "standard_errors": "Rough allowances for tied endings, a field in a slab, charge in r²SCAN's bands or a semimetal's gap on the k-mesh. They aren't statistical, and leave out the method's own error."}, "search": ["the learned potential PET-MAD, with D3's dispersion, relaxed 96 placings of 3 pairs of endings, and has a work of separation of 1.92 J/m² for this one", "Mg₂NF ends, before relaxing and in one cell of its face, in Mg, NF at 0.4 Å, Mg at 0.7 Å, Mg at 2.5 Å", "Cu₁₅Si₄ ends, before relaxing and in one cell of its face, in Cu, Cu₂Si₂ at 0.4 Å, Cu₄ at 1.0 Å, Cu₃ at 1.3 Å (the cut goes through a plane of Cu₂, and leaves it partly filled, with Cu)"], "other_endings": ["in the same DFT with Cu₁₅Si₄ ending in Cu₂Si₂, Cu₄ at 0.6 Å, Cu₃ at 0.9 Å, Cu₂ at 1.2 Å, which ranks 0.03 J/m² behind: electron barrier 1.28 eV, hole barrier 2.39 eV, dipole +2.29 eV and work of separation 1.56 J/m², with a bare work function of 4.82 eV for Cu₁₅Si₄ and Si–N nearest across (its joined cell's furthest atom, of Cu, moved 2.02 Å; less sure, for a rearranged joined cell)", "in the same DFT with Cu₁₅Si₄ ending in Cu₂, Cu₂Si₂ at 0.4 Å, Cu₄ at 1.0 Å, Cu₃ at 1.3 Å, which ranks 0.15 J/m² behind: electron barrier 1.31 eV, hole barrier 2.36 eV, dipole +2.18 eV and work of separation 1.45 J/m², with a bare work function of 4.74 eV for Cu₁₅Si₄ and Si–N nearest across (its joined cell's furthest atom, of Cu, moved 1.52 Å; less sure, for a rearranged joined cell)", "another pair of endings ties with the first, in this ranking or in the potential's alone, so its values could have come first"], "bonding": "shortest distance across 1.84 Å (Si–N, the film's atom first); contacts within 1.17 times their covalent radii and 0.7 Å of both atoms' shortest: Si–N 2.3 per nm² at 1.84 Å, Cu–N 2.3 per nm² at 1.92–2.08 Å, Cu–Mg 15.1 per nm² at 2.55–3.11 Å", "structure": {"cell_A": [[4.156, 8.312, 0.0], [-8.312, 4.156, 0.0], [0.0, 0.0, 44.8]], "symbols": "Mg N F Mg Mg N F Mg Mg N F Mg Mg N F Mg Mg N F Mg Mg N F Mg Mg N F Mg Mg N F Mg Mg N F Mg Mg N F Mg Mg N F Mg Mg N F Mg Mg N F Mg Mg N F Mg Mg N F Mg Mg N F Mg Mg N F Mg Mg N F Mg Mg N F Mg Mg N F Mg Mg N F Mg Mg N F Mg Mg N F Mg Mg N F Mg Mg N F Mg Mg N F Mg Mg N F Mg Mg N F Mg Mg N F Mg Mg N F Mg Mg N F Mg Mg N F Mg Mg N F Mg Mg N F Mg Mg N F Mg Mg N F Mg Mg N F Mg Mg N F Mg Mg N F Mg Mg N F Mg Cu Cu Cu Si Si Cu Cu Cu Cu Cu Cu Cu Cu Cu Si Si Cu Cu Cu Cu Cu Cu Si Si Cu Cu Cu Cu Cu Cu Cu Cu Cu Si Si Cu Cu Cu Cu Cu Cu Si Si Cu Cu Cu Cu Cu Cu Cu Cu Cu Si Si Cu Cu Cu Cu Cu Cu Si Si Cu Cu Cu Cu Cu Cu Cu Cu Cu Si Si Cu Cu Cu Cu Cu Cu Si Si Cu Cu Cu Cu Cu Cu Cu Cu Cu Si Si Cu Cu Cu", "substrate_atoms": 160, "positions_from_the_learned_potential_A": [[-2.08, 6.23, 6.66], [-2.08, 8.31, 6.99], [-0.0, 6.23, 6.72], [-4.16, 4.15, 7.25], [-2.08, 8.31, 9.09], [-0.0, 8.31, 9.46], [-2.08, 6.23, 9.52], [-4.16, 6.23, 9.85], [-0.0, 8.31, 11.6], [-0.0, 6.23, 11.96], [-2.08, 8.31, 11.96], [-2.08, 6.23, 12.33], [-0.0, 6.23, 14.09], [-2.08, 6.23, 14.46], [-0.0, 8.31, 14.46], [-2.08, 4.16, 14.83], [-2.08, 6.23, 16.59], [-2.08, 8.31, 16.96], [-0.0, 6.23, 16.96], [-4.16, 4.16, 17.33], [-2.08, 8.31, 19.09], [-0.0, 8.31, 19.45], [-2.08, 6.23, 19.45], [-4.16, 6.23, 19.82], [-0.02, 8.33, 21.62], [0.01, 6.22, 21.89], [-2.08, 8.32, 21.91], [-2.08, 6.23, 22.24], [-0.05, 6.24, 23.96], [-2.05, 6.23, 24.41], [-4.11, 4.14, 24.3], [-2.08, 4.22, 24.91], [-2.08, 10.39, 6.66], [-6.24, 4.16, 6.99], [-0.0, 10.39, 6.72], [-4.16, 8.31, 7.25], [-6.24, 4.16, 9.09], [-4.16, 4.16, 9.46], [-2.08, 10.39, 9.52], [-4.16, 10.39, 9.85], [-4.16, 4.16, 11.6], [-0.0, 10.39, 11.96], [-6.23, 4.16, 11.96], [-2.08, 10.39, 12.33], [-0.0, 10.39, 14.09], [-2.08, 10.39, 14.46], [-4.16, 4.16, 14.46], [-2.08, 8.31, 14.83], [-2.08, 10.39, 16.59], [-6.23, 4.16, 16.96], [-0.0, 10.39, 16.96], [-4.16, 8.31, 17.33], [-6.23, 4.16, 19.09], [-4.16, 4.16, 19.45], [-2.08, 10.39, 19.45], [-4.16, 10.39, 19.82], [-4.15, 4.16, 21.57], [-4.14, 2.11, 21.95], [-6.24, 4.14, 21.91], [-2.08, 10.38, 22.26], [-0.03, 10.39, 24.12], [-2.09, 10.38, 24.4], [-4.18, 8.32, 24.18], [-2.13, 8.28, 24.87], [-6.24, 6.23, 6.66], [2.07, 4.16, 6.99], [-4.16, 6.23, 6.72], [4.15, 8.31, 7.25], [2.08, 4.16, 9.09], [-4.16, 8.31, 9.46], [-6.24, 6.23, 9.52], [-0.0, 2.08, 9.85], [-4.16, 8.31, 11.6], [-4.16, 6.23, 11.96], [2.08, 4.16, 11.96], [-6.23, 6.23, 12.33], [-4.16, 6.23, 14.09], [-6.23, 6.23, 14.46], [-4.16, 8.31, 14.46], [-6.23, 4.16, 14.83], [-6.23, 6.23, 16.59], [2.08, 4.16, 16.96], [-4.16, 6.23, 16.96], [-8.31, 4.16, 17.33], [2.08, 4.16, 19.09], [-4.16, 8.31, 19.45], [-6.23, 6.23, 19.45], [0.0, 2.08, 19.82], [-4.13, 8.31, 21.6], [-4.14, 6.23, 21.93], [-6.23, 8.31, 22.12], [-6.22, 6.2, 22.21], [-4.12, 6.21, 24.09], [-6.22, 6.19, 24.27], [4.12, 8.31, 24.1], [-6.2, 4.14, 24.77], [2.07, 6.23, 6.66], [2.07, 8.31, 6.99], [-4.16, 10.39, 6.72], [-0.0, 4.15, 7.25], [2.08, 8.31, 9.09], [4.15, 8.31, 9.46], [2.08, 6.23, 9.52], [-0.0, 6.23, 9.85], [4.16, 8.31, 11.6], [-4.16, 10.39, 11.96], [2.08, 8.31, 11.96], [2.08, 6.23, 12.33], [-4.16, 10.39, 14.09], [2.08, 6.23, 14.46], [4.16, 8.31, 14.46], [-6.23, 8.31, 14.83], [2.08, 6.23, 16.59], [2.08, 8.31, 16.96], [-4.16, 10.39, 16.96], [0.0, 4.16, 17.33], [2.08, 8.31, 19.09], [4.16, 8.31, 19.45], [2.08, 6.23, 19.45], [0.0, 6.23, 19.82], [-8.3, 4.15, 21.6], [-4.17, 10.38, 21.94], [2.09, 8.33, 22.19], [2.08, 6.21, 22.18], [-4.14, 10.39, 24.11], [2.03, 6.24, 24.34], [0.01, 4.12, 24.15], [-6.23, 8.28, 24.5], [-2.08, 2.08, 6.66], [-2.08, 4.16, 6.99], [-0.0, 2.08, 6.72], [-0.0, 8.31, 7.25], [-2.08, 4.16, 9.09], [-0.0, 4.16, 9.46], [-2.08, 2.08, 9.52], [-0.0, 10.39, 9.85], [-0.0, 4.16, 11.6], [-0.0, 2.08, 11.96], [-2.08, 4.16, 11.96], [-2.08, 2.08, 12.33], [-0.0, 2.08, 14.09], [-2.08, 2.08, 14.46], [-0.0, 4.16, 14.46], [2.08, 8.31, 14.83], [-2.08, 2.08, 16.59], [-2.08, 4.16, 16.96], [-0.0, 2.08, 16.96], [0.0, 8.31, 17.33], [-2.08, 4.16, 19.09], [-0.0, 4.16, 19.45], [-2.08, 2.08, 19.45], [-4.16, 2.08, 19.82], [-0.01, 4.15, 21.58], [-0.02, 2.08, 21.93], [-2.07, 4.16, 21.93], [-2.08, 2.15, 22.22], [0.03, 2.07, 24.06], [-2.05, 2.09, 24.5], [0.04, 8.34, 23.93], [2.07, 8.32, 24.36], [-0.56, 6.45, 38.14], [0.85, 4.45, 37.99], [-1.83, 3.64, 37.97], [-6.56, 6.47, 38.05], [-2.77, 5.81, 37.89], [-4.51, 7.39, 37.5], [-4.89, 4.84, 37.66], [-4.36, 2.41, 37.27], [-5.05, 9.81, 37.27], [-2.66, 10.44, 37.22], [-2.12, 8.06, 37.2], [-7.31, 4.49, 37.02], [2.87, 7.96, 36.75], [0.31, 8.45, 36.92], [-2.18, 1.82, 36.42], [1.11, 6.3, 36.45], [-0.97, 5.03, 36.21], [0.0, 2.62, 36.53], [-3.19, 4.13, 35.96], [2.0, 4.04, 35.87], [-3.24, 6.5, 35.55], [-5.89, 5.88, 35.57], [-5.52, 3.54, 35.54], [-3.81, 8.81, 35.54], [-3.59, 11.21, 35.11], [-1.54, 9.45, 35.2], [-0.42, 0.98, 34.8], [-0.74, 7.15, 35.0], [1.47, 8.22, 34.74], [-3.61, 2.21, 34.53], [2.64, 6.0, 34.58], [0.4, 5.14, 34.26], [-1.35, 3.15, 34.42], [1.03, 2.84, 33.94], [-2.03, 5.32, 33.9], [-4.39, 4.86, 33.87], [-4.9, 7.46, 33.88], [-6.74, 4.6, 33.52], [-2.54, 7.75, 33.49], [-1.4, 10.84, 33.13], [-3.78, 9.76, 33.12], [-0.33, 8.7, 33.08], [3.5, 7.74, 33.03], [-2.31, 1.2, 32.66], [1.34, 6.94, 32.66], [1.94, 4.56, 32.42], [-2.91, 3.58, 32.42], [-0.49, 4.07, 32.27], [0.01, 1.64, 32.13], [-0.98, 6.5, 32.13], [-3.38, 5.9, 31.9], [-5.94, 6.4, 31.89], [-4.2, 8.08, 31.48], [-5.12, 4.23, 31.45], [-3.08, 11.44, 31.38], [-2.01, 9.11, 31.45], [-5.16, 10.29, 31.03], [0.01, 10.35, 31.04], [2.92, 8.49, 30.67], [0.39, 7.98, 30.72], [0.72, 5.61, 30.6], [-1.74, 2.51, 30.59], [-1.54, 4.91, 30.19], [0.47, 3.21, 30.2], [-2.45, 7.22, 30.04], [-7.04, 5.07, 30.0], [-4.67, 6.09, 29.8], [-5.73, 8.44, 29.59], [-3.58, 3.83, 29.57], [-5.89, 3.03, 29.18], [-3.4, 9.36, 29.4], [-0.93, 9.16, 29.17], [-4.15, 11.56, 29.06], [1.93, 6.68, 28.86], [1.46, 9.38, 28.95], [-0.48, 6.83, 28.73], [-0.52, 1.96, 28.12], [-0.07, 4.53, 28.19], [-2.21, 3.72, 27.53], [-6.52, 6.57, 28.33], [-2.67, 5.83, 28.18], [-4.34, 7.38, 27.63], [-4.74, 4.77, 27.56], [-4.43, 9.98, 27.27], [-4.22, 2.33, 27.44], [-2.21, 10.49, 26.44], [-2.15, 8.23, 27.49], [-7.12, 4.36, 27.41], [2.9, 8.14, 27.09], [0.4, 8.26, 26.88], [-2.2, 1.81, 26.3], [1.68, 6.36, 26.12], [-1.05, 6.2, 26.41], [-6.19, 6.28, 26.17], [1.97, 4.41, 27.14]], "relaxed_positions_A": [[-2.08, 6.23, 6.66], [-2.08, 8.31, 6.99], [-0.0, 6.23, 6.72], [-4.16, 4.15, 7.25], [-2.08, 8.31, 9.09], [-0.0, 8.31, 9.46], [-2.08, 6.23, 9.52], [-4.16, 6.23, 9.85], [0.0, 8.31, 11.6], [0.0, 6.23, 11.96], [-2.08, 8.31, 11.96], [-2.08, 6.23, 12.33], [0.0, 6.23, 14.09], [-2.08, 6.23, 14.46], [0.0, 8.31, 14.46], [-2.08, 4.16, 14.83], [-2.08, 6.23, 16.59], [-2.08, 8.31, 16.96], [0.0, 6.23, 16.96], [-4.16, 4.16, 17.33], [-2.08, 8.31, 19.09], [0.0, 8.31, 19.45], [-2.08, 6.23, 19.45], [-4.16, 6.23, 19.82], [-0.03, 8.32, 21.65], [0.01, 6.22, 21.9], [-2.08, 8.31, 21.88], [-2.09, 6.23, 22.26], [-0.06, 6.23, 23.99], [-2.06, 6.23, 24.41], [-4.13, 4.14, 24.29], [-2.1, 4.24, 24.93], [-2.08, 10.39, 6.66], [-6.24, 4.16, 6.99], [-0.0, 10.39, 6.72], [-4.16, 8.31, 7.25], [-6.24, 4.16, 9.09], [-4.16, 4.16, 9.46], [-2.08, 10.39, 9.52], [-4.16, 10.39, 9.85], [-4.16, 4.16, 11.6], [0.0, 10.39, 11.96], [-6.23, 4.16, 11.96], [-2.08, 10.39, 12.33], [0.0, 10.39, 14.09], [-2.08, 10.39, 14.46], [-4.16, 4.16, 14.46], [-2.08, 8.31, 14.83], [-2.08, 10.39, 16.59], [-6.23, 4.16, 16.96], [0.0, 10.39, 16.96], [-4.16, 8.31, 17.33], [-6.23, 4.16, 19.09], [-4.16, 4.16, 19.45], [-2.08, 10.39, 19.45], [-4.16, 10.39, 19.82], [-4.17, 4.16, 21.59], [-4.16, 2.1, 21.95], [-6.25, 4.14, 21.91], [-2.09, 10.38, 22.3], [-0.06, 10.39, 24.13], [-2.1, 10.36, 24.45], [-4.2, 8.31, 24.18], [-2.08, 8.24, 24.97], [-6.24, 6.23, 6.66], [2.07, 4.16, 6.99], [-4.16, 6.23, 6.72], [4.15, 8.31, 7.25], [2.08, 4.16, 9.09], [-4.16, 8.31, 9.46], [-6.24, 6.23, 9.52], [-0.0, 2.08, 9.85], [-4.16, 8.31, 11.6], [-4.16, 6.23, 11.96], [2.08, 4.16, 11.96], [-6.23, 6.23, 12.33], [-4.16, 6.23, 14.09], [-6.23, 6.23, 14.46], [-4.16, 8.31, 14.46], [-6.23, 4.16, 14.83], [-6.23, 6.23, 16.59], [2.08, 4.16, 16.96], [-4.16, 6.23, 16.96], [-8.31, 4.16, 17.33], [2.08, 4.16, 19.09], [-4.16, 8.31, 19.45], [-6.23, 6.23, 19.45], [0.0, 2.08, 19.82], [-4.15, 8.3, 21.62], [-4.16, 6.23, 21.93], [-6.24, 8.3, 22.12], [-6.23, 6.19, 22.26], [-4.13, 6.22, 24.09], [-6.22, 6.19, 24.33], [4.1, 8.3, 24.06], [-6.19, 4.12, 24.88], [2.07, 6.23, 6.66], [2.07, 8.31, 6.99], [-4.16, 10.39, 6.72], [-0.0, 4.15, 7.25], [2.08, 8.31, 9.09], [4.15, 8.31, 9.46], [2.08, 6.23, 9.52], [-0.0, 6.23, 9.85], [4.16, 8.31, 11.6], [-4.16, 10.39, 11.96], [2.08, 8.31, 11.96], [2.08, 6.23, 12.33], [-4.16, 10.39, 14.09], [2.08, 6.23, 14.46], [4.16, 8.31, 14.46], [-6.23, 8.31, 14.83], [2.08, 6.23, 16.59], [2.08, 8.31, 16.96], [-4.16, 10.39, 16.96], [0.0, 4.16, 17.33], [2.08, 8.31, 19.09], [4.16, 8.31, 19.45], [2.08, 6.23, 19.45], [0.0, 6.23, 19.82], [-8.31, 4.15, 21.64], [-4.18, 10.38, 21.95], [2.08, 8.33, 22.2], [2.07, 6.2, 22.22], [-4.14, 10.37, 24.14], [2.03, 6.25, 24.4], [0.01, 4.13, 24.13], [-6.23, 8.28, 24.59], [-2.08, 2.08, 6.66], [-2.08, 4.16, 6.99], [-0.0, 2.08, 6.72], [-0.0, 8.31, 7.25], [-2.08, 4.16, 9.09], [-0.0, 4.16, 9.46], [-2.08, 2.08, 9.52], [-0.0, 10.39, 9.85], [0.0, 4.16, 11.6], [0.0, 2.08, 11.96], [-2.08, 4.16, 11.96], [-2.08, 2.08, 12.33], [0.0, 2.08, 14.09], [-2.08, 2.08, 14.46], [0.0, 4.16, 14.46], [2.08, 8.31, 14.83], [-2.08, 2.08, 16.59], [-2.08, 4.16, 16.96], [0.0, 2.08, 16.96], [0.0, 8.31, 17.33], [-2.08, 4.16, 19.09], [0.0, 4.16, 19.45], [-2.08, 2.08, 19.45], [-4.16, 2.08, 19.82], [-0.01, 4.15, 21.61], [-0.02, 2.08, 21.94], [-2.08, 4.16, 21.93], [-2.1, 2.15, 22.27], [0.02, 2.06, 24.11], [-2.1, 2.09, 24.48], [0.03, 8.33, 23.94], [2.07, 8.31, 24.36], [-0.49, 6.49, 38.31], [0.92, 4.48, 38.16], [-1.76, 3.67, 38.13], [-6.49, 6.5, 38.22], [-2.7, 5.84, 38.06], [-4.44, 7.42, 37.67], [-4.82, 4.88, 37.83], [-4.29, 2.44, 37.44], [-4.98, 9.84, 37.44], [-2.59, 10.47, 37.39], [-2.05, 8.09, 37.36], [-7.23, 4.52, 37.19], [2.94, 7.99, 36.91], [0.38, 8.48, 37.08], [-2.11, 1.85, 36.59], [1.18, 6.33, 36.62], [-0.9, 5.06, 36.38], [0.08, 2.66, 36.7], [-3.12, 4.16, 36.13], [2.07, 4.07, 36.04], [-3.17, 6.53, 35.72], [-5.82, 5.91, 35.74], [-5.45, 3.57, 35.71], [-3.74, 8.84, 35.71], [-3.51, 11.24, 35.28], [-1.47, 9.48, 35.37], [-0.35, 1.01, 34.97], [-0.66, 7.18, 35.17], [1.55, 8.25, 34.9], [-3.54, 2.24, 34.7], [2.71, 6.03, 34.75], [0.47, 5.17, 34.43], [-1.28, 3.18, 34.59], [1.1, 2.87, 34.11], [-1.96, 5.35, 34.07], [-4.32, 4.89, 34.03], [-4.83, 7.49, 34.05], [-6.67, 4.63, 33.69], [-2.47, 7.78, 33.66], [-1.33, 10.87, 33.3], [-3.71, 9.79, 33.29], [-0.26, 8.73, 33.25], [3.57, 7.77, 33.2], [-2.24, 1.23, 32.83], [1.41, 6.97, 32.83], [2.01, 4.59, 32.59], [-2.84, 3.61, 32.59], [-0.41, 4.1, 32.44], [0.08, 1.67, 32.3], [-0.91, 6.53, 32.3], [-3.31, 5.94, 32.06], [-5.86, 6.42, 32.05], [-4.15, 8.11, 31.62], [-5.02, 4.26, 31.6], [-2.99, 11.49, 31.55], [-1.95, 9.11, 31.59], [-5.08, 10.32, 31.18], [0.06, 10.38, 31.21], [3.0, 8.54, 30.82], [0.47, 8.05, 30.88], [0.8, 5.66, 30.74], [-1.66, 2.54, 30.8], [-1.5, 4.94, 30.39], [0.59, 3.25, 30.38], [-2.43, 7.25, 30.17], [-6.97, 5.1, 30.14], [-4.6, 6.09, 29.92], [-5.67, 8.57, 29.63], [-3.47, 3.78, 29.65], [-5.82, 3.07, 29.32], [-3.29, 9.4, 29.49], [-0.81, 9.19, 29.28], [-4.08, 11.59, 29.19], [1.96, 6.91, 29.04], [1.61, 9.54, 29.02], [-0.42, 6.83, 28.94], [-0.24, 2.21, 27.41], [-0.11, 4.49, 28.4], [-2.21, 3.74, 27.54], [-6.44, 6.57, 28.47], [-2.61, 5.86, 28.28], [-4.31, 7.44, 27.74], [-4.66, 4.82, 27.66], [-4.56, 9.97, 27.47], [-4.26, 2.36, 27.49], [-2.34, 10.41, 26.51], [-2.06, 8.19, 27.61], [-7.05, 4.33, 27.52], [2.98, 8.2, 27.15], [0.47, 8.28, 27.03], [-2.26, 1.82, 26.29], [1.69, 6.38, 26.21], [-0.85, 6.15, 26.59], [-6.21, 6.27, 26.25], [1.87, 4.38, 27.21]], "largest_force_eV_per_A": 0.058}, "notes_on_the_results": {"warnings": ["The joined cell has rearranged, moving an atom of Cu in Cu₁₅Si₄ by 2.1 Å, and another search could end elsewhere."]}, "run_times": ["structure search with the learned potential PET-MAD and D3 (255 atoms): 1,642 s on 16 vCPUs (AMD EPYC).", "r²SCAN+rVV10 potentials and edges of a bulk crystal in our DFT code (8 atoms): 4 s on 16 vCPUs (AMD EPYC).", "HSE06 band edges of a bulk crystal in our DFT code (8 atoms): 4 s on 16 vCPUs (AMD EPYC).", "r²SCAN+rVV10 relaxation of a slab in our DFT code, 7 runs (95 to 255 atoms): 178 to 2,671 s each on 16 vCPUs (AMD EPYC, Intel Xeon).", "r²SCAN+rVV10 single point of a slab in our DFT code, 3 runs (255 atoms): 435 to 747 s each on 60 vCPUs (AMD EPYC, Intel Xeon).", "r²SCAN+rVV10 single point of a slab in our DFT code, 4 runs (95 to 160 atoms): 80 to 328 s each on 16 vCPUs (AMD EPYC, Intel Xeon)."]}